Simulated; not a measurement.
{"material": "Pm-3m Sr₃BiN(110) on P6₃mc AlN(11-20)", "family": "junctions of semiconductors and insulators", "design": {"substrate": "AlN", "film": "Sr3BiN", "fit": 1}, "method": "One abrupt interface between two stoichiometric slabs in vacuum, at 0 K, with the film strained to the substrate. Indices are on the axes of each space group's standard setting. Each crystal was relaxed beforehand in r²SCAN+rVV10 in VASP. The learned potential PET-MAD ranked its faces and endings, and with D3 chose the arrangement, and but for magnetic metals and some other magnets set the film's thinning and inner displacements and each slab's far face, which DFT holds as they are. r²SCAN+rVV10 in our DFT code (PAW, 480 eV, dipole correction) relaxed up to 6 Å on each side of the interface, and the same atoms of each slab alone, for up to three pairs of endings. The values are those of the pair with the highest work of separation less the cost of its two cuts, which is the potential's less what the bare slabs gain in DFT. Band edges are those of the unstrained bulk crystals in HSE06, plus any spin–orbit shift, lined up by the atoms' potentials in each slab's middle, and followed to the interface along any field there. The spin–orbit shifts of Sr₃BiN are HSE06's own, on that build. They're how far the whole zone's edges move, against the mean potential, when the coupling is turned on.", "check_against_measurements": {"summary": "The valence offsets were compared with published measurements on 103 pairs, whatever face was measured, and the conduction offsets on 40, many of them derived from measured gaps. They were 0.91 and 0.93 eV off (root mean square). Half of the valence offsets were within 0.38 eV, but 19 missed by over 1 eV, and the worst by 3.9 eV. Sorted afterwards, those with a face that is said to be made neutral by a partly filled plane, or with a warning of a field, did no better than predicting no change, and those with a gap of over 6 eV were about 1.2 eV off. The work and the dipole are unchecked. About a fifth of the library was added after this comparison: most of its magnets, ordered alloys and semimetals, every crystal of over 24 atoms, and those with Pr, Nd or a noble gas.", "properties": {"valence offset": {"bar": "missed, with a mean error in a change of 0.92 eV, against a bar of 0.35 and 1.76 for predicting no change", "least_change_taken_as_resolved": "0.95 eV"}, "conduction offset": {"bar": "missed, with a mean error in a change of 0.70 eV, against a bar of 0.35 and 1.42 for predicting no change", "least_change_taken_as_resolved": "0.95 eV"}}}, "warnings": ["Nothing tests how far the two crystals would react in time, or whether this interface could be grown. Other faces, endings or oxygen contents can give very different values."], "caution": "Some of these results are doubtful; see the notes after them.", "substrate": {"formula": "AlN", "space_group": "P6_3mc", "lattice_lengths_A": [3.102, 3.102, 4.972], "face": "(11-20)", "cells_in_the_ending": 1, "outer_planes_before_relaxing": "Al₂N₂, Al₂N₂ at 1.6 Å", "on_the_relaxed_bare_face": "each element's outermost atom lies at a depth of 0.0 Å for N and 0.2 Å for Al", "hse06_gap_eV": 5.64, "r2scan_rvv10_gap_without_spin_orbit_coupling_eV": 4.88, "spin_orbit_coupling_included": false, "bare_ionisation_energy_eV": 6.85, "bare_electron_affinity_eV": 1.2}, "film": {"formula": "Sr3BiN", "space_group": "Pm-3m", "lattice_lengths_A": [5.209, 5.209, 5.209], "face": "(110)", "cells_in_the_ending": 1, "outer_planes_before_relaxing": "Sr, SrBiN at 1.8 Å (the cut goes through a plane of Sr₂, and leaves it partly filled, with Sr)", "on_the_relaxed_bare_face": "each element's outermost atom lies at a depth of 0.0 Å for Sr, 1.4 Å for N and 1.5 Å for Bi", "note": "The lattice lengths are the unstrained crystal's, and the bare levels the strained film's.", "hse06_gap_eV": 0.58, "r2scan_rvv10_gap_without_spin_orbit_coupling_eV": 0.55, "spin_orbit_coupling_included": true, "bare_ionisation_energy_eV": 1.87, "bare_electron_affinity_eV": 1.3}, "fit": "2 cells of Sr₃BiN(110) on 3 of AlN(11-20), with [001] along [1-100], in 80.1 Å² and 204 atoms; the film is strained by +3.1% and +1.2% in the plane and −0.9% along its normal", "values": {"valence_offset_eV": 4.01, "conduction_offset_eV": -1.06, "work_of_separation_J_per_m2": 0.69, "shortest_distance_across_A": 2.58, "interface_dipole_eV": -0.96, "alignment": "straddling (type I), with the lower conduction edge in Sr₃BiN and the higher valence edge in Sr₃BiN"}, "standard_errors": {}, "definitions": {"valence_offset_eV": "The film's valence edge less the substrate's.", "conduction_offset_eV": "The film's conduction edge less the substrate's.", "work_of_separation_J_per_m2": "The energy to part the interface into two relaxed slabs, with the film still strained.", "shortest_distance_across_A": "The shortest distance between an atom of the substrate and one of the film.", "interface_dipole_eV": "How far joining raises the film's levels against the substrate's, from where a common vacuum level puts them."}, "search": ["the learned potential PET-MAD, with D3's dispersion, relaxed 32 placings, and has a work of separation of 0.86 J/m² for this one", "AlN ends, before relaxing and in one cell of its face, in Al₂N₂, Al₂N₂ at 1.6 Å", "Sr₃BiN ends, before relaxing and in one cell of its face, in Sr, SrBiN at 1.8 Å (the cut goes through a plane of Sr₂, and leaves it partly filled, with Sr)"], "other_endings": [], "bonding": "shortest distance across 2.58 Å (Sr–N, the film's atom first); contacts within 1.17 times their covalent radii and 0.7 Å of both atoms' shortest: Sr–N 5.0 per nm² at 2.58–2.92 Å, Sr–Al 5.0 per nm² at 3.11–3.33 Å, Bi–Al 2.5 per nm² at 3.14 Å", "structure": {"cell_A": [[0.0, 5.372, 0.0], [-14.915, 0.0, 0.0], [0.0, 0.0, 53.76]], "symbols": "Al Al N N Al Al N N Al Al N N Al Al N N Al Al N N Al Al N N Al Al N N Al Al N N Al Al N N Al Al N N Al Al N N Al Al N N Al Al N N Al Al N N Al Al N N Al Al N N Al Al N N Al Al N N Al Al N N Al Al N N Al Al N N Al Al N N Al Al N N Al Al N N Al Al N N Al Al N N Al Al N N Al Al N N Al Al N N Al Al N N Al Al N N Al Al N N Al Al N N Al Al N N Al Al N N Al Al N N Sr Sr Bi N Sr Sr Sr Bi N Sr Sr Sr Bi N Sr Sr Sr Bi N Sr Sr Sr Bi N Sr Sr Sr Bi N Sr Sr Sr Bi N Sr Sr Sr Bi N Sr Sr Sr Bi N Sr Sr Sr Bi N Sr Sr Sr Bi N Sr Sr Sr Bi N Sr", "substrate_atoms": 144, "positions_from_the_learned_potential_A": [[-5.07, 0.73, 7.18], [-7.56, 4.64, 7.18], [-6.84, 0.9, 7.01], [-9.32, 4.48, 7.01], [-4.97, 3.57, 8.49], [-7.46, 1.8, 8.49], [-6.87, 3.58, 8.53], [-9.35, 1.79, 8.53], [-4.98, 0.89, 10.1], [-7.47, 4.48, 10.1], [-6.88, 0.91, 10.08], [-9.37, 4.47, 10.08], [-4.98, 3.58, 11.64], [-7.47, 1.79, 11.64], [-6.88, 3.58, 11.64], [-9.36, 1.79, 11.64], [-4.98, 0.9, 13.19], [-7.47, 4.48, 13.19], [-6.88, 0.9, 13.19], [-9.36, 4.48, 13.19], [-4.98, 3.58, 14.74], [-7.47, 1.79, 14.74], [-6.88, 3.58, 14.74], [-9.36, 1.79, 14.74], [-4.98, 0.9, 16.29], [-7.47, 4.48, 16.29], [-6.88, 0.9, 16.29], [-9.36, 4.48, 16.29], [-4.98, 3.58, 17.84], [-7.47, 1.79, 17.84], [-6.88, 3.58, 17.84], [-9.36, 1.79, 17.84], [-4.98, 0.87, 19.37], [-7.46, 4.45, 19.38], [-6.88, 0.87, 19.38], [-9.35, 4.48, 19.38], [-4.99, 3.52, 20.97], [-7.47, 1.74, 20.9], [-6.88, 3.52, 20.95], [-9.38, 1.76, 20.95], [-4.99, 0.8, 22.51], [-7.44, 4.37, 22.54], [-6.88, 0.78, 22.47], [-9.34, 4.42, 22.45], [-5.14, 3.3, 24.17], [-7.59, 1.79, 23.77], [-6.95, 3.42, 24.07], [-9.36, 1.67, 24.02], [-0.1, 0.73, 7.18], [-2.59, 4.64, 7.18], [-1.86, 0.9, 7.01], [-4.35, 4.48, 7.01], [-14.91, 3.57, 8.49], [-2.48, 1.8, 8.49], [-1.89, 3.58, 8.53], [-4.38, 1.79, 8.53], [-0.01, 0.89, 10.1], [-2.49, 4.48, 10.1], [-1.91, 0.91, 10.08], [-4.39, 4.47, 10.08], [-0.01, 3.58, 11.64], [-2.49, 1.79, 11.64], [-1.9, 3.58, 11.64], [-4.39, 1.79, 11.64], [-0.01, 0.9, 13.19], [-2.49, 4.48, 13.19], [-1.91, 0.9, 13.19], [-4.39, 4.48, 13.19], [-0.01, 3.58, 14.74], [-2.49, 1.79, 14.74], [-1.91, 3.58, 14.74], [-4.39, 1.79, 14.74], [-0.01, 0.9, 16.29], [-2.49, 4.48, 16.29], [-1.91, 0.9, 16.29], [-4.39, 4.48, 16.29], [-0.01, 3.58, 17.84], [-2.49, 1.79, 17.84], [-1.91, 3.58, 17.84], [-4.39, 1.79, 17.84], [-14.91, 0.92, 19.38], [-2.51, 4.48, 19.36], [-1.9, 0.89, 19.38], [-4.4, 4.45, 19.43], [-0.01, 3.63, 20.9], [-2.5, 1.81, 20.86], [-1.92, 3.61, 20.95], [-4.39, 1.73, 20.95], [-14.9, 1.0, 22.54], [-2.54, 4.57, 22.46], [-1.89, 0.95, 22.45], [-4.43, 4.38, 22.62], [-0.13, 3.58, 23.78], [-2.65, 2.12, 23.61], [-1.91, 3.71, 24.01], [-4.32, 1.67, 24.0], [-10.05, 0.73, 7.18], [-12.53, 4.64, 7.18], [-11.81, 0.9, 7.01], [-14.29, 4.48, 7.01], [-9.94, 3.57, 8.49], [-12.43, 1.8, 8.49], [-11.84, 3.58, 8.53], [-14.32, 1.79, 8.53], [-9.95, 0.89, 10.1], [-12.44, 4.48, 10.1], [-11.85, 0.91, 10.08], [-14.34, 4.47, 10.08], [-9.95, 3.58, 11.64], [-12.44, 1.79, 11.64], [-11.85, 3.58, 11.64], [-14.33, 1.79, 11.64], [-9.95, 0.9, 13.19], [-12.44, 4.48, 13.19], [-11.85, 0.9, 13.19], [-14.34, 4.48, 13.19], [-9.95, 3.58, 14.74], [-12.44, 1.79, 14.74], [-11.85, 3.58, 14.74], [-14.34, 1.79, 14.74], [-9.95, 0.9, 16.29], [-12.44, 4.48, 16.29], [-11.85, 0.9, 16.29], [-14.34, 4.48, 16.29], [-9.95, 3.58, 17.84], [-12.44, 1.79, 17.84], [-11.85, 3.58, 17.84], [-14.34, 1.79, 17.84], [-9.96, 0.89, 19.37], [-12.44, 4.5, 19.37], [-11.86, 0.92, 19.43], [-14.33, 4.51, 19.38], [-9.96, 3.56, 20.86], [-12.45, 1.85, 20.97], [-11.85, 3.64, 20.95], [-14.34, 1.85, 20.95], [-10.0, 0.81, 22.46], [-12.44, 4.57, 22.51], [-11.89, 1.0, 22.62], [-14.33, 4.59, 22.47], [-10.11, 3.25, 23.61], [-12.59, 2.07, 24.17], [-11.78, 3.7, 24.0], [-14.41, 1.95, 24.07], [-6.69, 5.37, 46.75], [-4.5, 2.68, 45.33], [-8.24, 2.68, 45.27], [-4.86, 5.36, 45.31], [-10.09, 5.36, 43.78], [-6.4, 5.36, 43.34], [-8.4, 2.68, 41.71], [-4.67, 2.68, 41.71], [-8.4, 5.36, 41.71], [-6.54, 5.36, 39.89], [-10.27, 5.36, 39.89], [-4.67, 2.68, 38.06], [-8.4, 2.68, 38.06], [-4.67, 5.36, 38.06], [-10.27, 5.36, 36.23], [-6.54, 5.36, 36.23], [-8.4, 2.68, 34.41], [-4.67, 2.68, 34.41], [-8.4, 5.36, 34.41], [-6.54, 5.36, 32.58], [-10.27, 5.36, 32.58], [-4.71, 2.72, 30.75], [-8.35, 2.68, 30.85], [-4.66, 0.06, 30.82], [-10.04, 0.01, 29.13], [-6.38, 0.14, 28.7], [-8.04, 2.92, 26.82], [-4.55, 2.88, 27.27], [-8.48, 5.33, 27.23], [-10.41, 0.1, 25.78], [-14.15, 5.37, 46.75], [-11.96, 2.68, 45.33], [-0.78, 2.68, 45.27], [-12.32, 5.36, 45.31], [-2.63, 5.36, 43.78], [-13.85, 5.36, 43.34], [-0.94, 2.68, 41.71], [-12.13, 2.68, 41.71], [-0.94, 5.36, 41.71], [-14.0, 5.36, 39.89], [-2.81, 5.36, 39.89], [-12.13, 2.68, 38.06], [-0.94, 2.68, 38.06], [-12.13, 5.36, 38.06], [-2.81, 5.36, 36.23], [-14.0, 5.36, 36.23], [-0.94, 2.68, 34.41], [-12.13, 2.68, 34.41], [-0.94, 5.36, 34.41], [-14.0, 5.36, 32.58], [-2.81, 5.36, 32.58], [-12.17, 2.64, 30.75], [-0.89, 2.68, 30.85], [-12.12, 5.3, 30.82], [-2.58, 5.35, 29.13], [-13.83, 5.22, 28.7], [-0.58, 2.45, 26.82], [-12.01, 2.49, 27.28], [-1.02, 0.03, 27.23], [-2.95, 5.28, 25.77]], "relaxed_positions_A": [[-5.07, 0.73, 7.18], [-7.56, 4.64, 7.18], [-6.84, 0.9, 7.01], [-9.32, 4.48, 7.01], [-4.97, 3.57, 8.49], [-7.46, 1.8, 8.49], [-6.87, 3.58, 8.53], [-9.35, 1.79, 8.53], [-4.98, 0.89, 10.1], [-7.47, 4.48, 10.1], [-6.88, 0.91, 10.08], [-9.37, 4.47, 10.08], [-4.98, 3.58, 11.64], [-7.47, 1.79, 11.64], [-6.88, 3.58, 11.64], [-9.36, 1.79, 11.64], [-4.98, 0.9, 13.19], [-7.47, 4.48, 13.19], [-6.88, 0.9, 13.19], [-9.36, 4.48, 13.19], [-4.98, 3.58, 14.74], [-7.47, 1.79, 14.74], [-6.88, 3.58, 14.74], [-9.36, 1.79, 14.74], [-4.98, 0.9, 16.29], [-7.47, 4.48, 16.29], [-6.88, 0.9, 16.29], [-9.36, 4.48, 16.29], [-4.98, 3.58, 17.84], [-7.47, 1.79, 17.84], [-6.88, 3.58, 17.84], [-9.36, 1.79, 17.84], [-4.99, 0.87, 19.39], [-7.46, 4.45, 19.4], [-6.88, 0.87, 19.38], [-9.36, 4.47, 19.38], [-4.99, 3.52, 20.99], [-7.47, 1.73, 20.94], [-6.88, 3.52, 20.95], [-9.38, 1.75, 20.95], [-4.98, 0.8, 22.53], [-7.44, 4.35, 22.56], [-6.88, 0.77, 22.48], [-9.34, 4.42, 22.45], [-5.11, 3.3, 24.21], [-7.57, 1.73, 23.89], [-6.93, 3.39, 24.08], [-9.36, 1.66, 24.01], [-0.1, 0.73, 7.18], [-2.59, 4.64, 7.18], [-1.86, 0.9, 7.01], [-4.35, 4.48, 7.01], [-14.91, 3.57, 8.49], [-2.48, 1.8, 8.49], [-1.89, 3.58, 8.53], [-4.38, 1.79, 8.53], [-0.01, 0.89, 10.1], [-2.49, 4.48, 10.1], [-1.91, 0.91, 10.08], [-4.39, 4.47, 10.08], [-0.01, 3.58, 11.64], [-2.49, 1.79, 11.64], [-1.9, 3.58, 11.64], [-4.39, 1.79, 11.64], [-0.01, 0.9, 13.19], [-2.49, 4.48, 13.19], [-1.91, 0.9, 13.19], [-4.39, 4.48, 13.19], [-0.01, 3.58, 14.74], [-2.49, 1.79, 14.74], [-1.91, 3.58, 14.74], [-4.39, 1.79, 14.74], [-0.01, 0.9, 16.29], [-2.49, 4.48, 16.29], [-1.91, 0.9, 16.29], [-4.39, 4.48, 16.29], [-0.01, 3.58, 17.84], [-2.49, 1.79, 17.84], [-1.91, 3.58, 17.84], [-4.39, 1.79, 17.84], [-14.91, 0.92, 19.4], [-2.5, 4.49, 19.38], [-1.9, 0.9, 19.38], [-4.4, 4.45, 19.42], [-0.01, 3.64, 20.94], [-2.5, 1.81, 20.88], [-1.92, 3.62, 20.95], [-4.39, 1.73, 20.95], [-14.9, 1.02, 22.56], [-2.54, 4.56, 22.48], [-1.88, 0.95, 22.45], [-4.42, 4.37, 22.6], [-0.11, 3.64, 23.89], [-2.62, 2.1, 23.67], [-1.91, 3.71, 24.01], [-4.31, 1.67, 24.0], [-10.05, 0.73, 7.18], [-12.53, 4.64, 7.18], [-11.81, 0.9, 7.01], [-14.29, 4.48, 7.01], [-9.94, 3.57, 8.49], [-12.43, 1.8, 8.49], [-11.84, 3.58, 8.53], [-14.32, 1.79, 8.53], [-9.95, 0.89, 10.1], [-12.44, 4.48, 10.1], [-11.85, 0.91, 10.08], [-14.34, 4.47, 10.08], [-9.95, 3.58, 11.64], [-12.44, 1.79, 11.64], [-11.85, 3.58, 11.64], [-14.33, 1.79, 11.64], [-9.95, 0.9, 13.19], [-12.44, 4.48, 13.19], [-11.85, 0.9, 13.19], [-14.34, 4.48, 13.19], [-9.95, 3.58, 14.74], [-12.44, 1.79, 14.74], [-11.85, 3.58, 14.74], [-14.34, 1.79, 14.74], [-9.95, 0.9, 16.29], [-12.44, 4.48, 16.29], [-11.85, 0.9, 16.29], [-14.34, 4.48, 16.29], [-9.95, 3.58, 17.84], [-12.44, 1.79, 17.84], [-11.85, 3.58, 17.84], [-14.34, 1.79, 17.84], [-9.96, 0.89, 19.38], [-12.44, 4.5, 19.39], [-11.86, 0.92, 19.42], [-14.34, 4.5, 19.38], [-9.96, 3.56, 20.88], [-12.45, 1.85, 20.99], [-11.85, 3.64, 20.95], [-14.34, 1.85, 20.95], [-9.99, 0.81, 22.48], [-12.44, 4.57, 22.54], [-11.88, 1.0, 22.6], [-14.33, 4.6, 22.49], [-10.08, 3.27, 23.67], [-12.57, 2.07, 24.21], [-11.76, 3.7, 24.0], [-14.39, 1.98, 24.08], [-6.57, 5.37, 46.78], [-4.38, 2.69, 45.35], [-8.12, 2.69, 45.29], [-4.74, 5.37, 45.34], [-9.97, 5.37, 43.81], [-6.27, 5.37, 43.36], [-8.28, 2.68, 41.74], [-4.55, 2.68, 41.74], [-8.28, 5.37, 41.74], [-6.42, 5.37, 39.91], [-10.14, 5.37, 39.91], [-4.55, 2.68, 38.09], [-8.28, 2.68, 38.09], [-4.55, 5.37, 38.09], [-10.14, 5.37, 36.26], [-6.42, 5.37, 36.26], [-8.28, 2.68, 34.43], [-4.55, 2.68, 34.43], [-8.28, 5.37, 34.43], [-6.42, 5.37, 32.61], [-10.14, 5.37, 32.61], [-4.58, 2.71, 30.8], [-8.23, 2.71, 30.8], [-4.53, 0.06, 30.78], [-9.92, 0.06, 29.18], [-6.24, 0.14, 28.74], [-8.0, 2.89, 26.97], [-4.47, 2.84, 27.24], [-8.39, 5.45, 27.23], [-10.36, 0.12, 25.82], [-14.03, 5.37, 46.78], [-11.83, 2.69, 45.35], [-0.66, 2.69, 45.29], [-12.19, 5.37, 45.34], [-2.51, 5.37, 43.81], [-13.73, 5.37, 43.36], [-0.82, 2.68, 41.74], [-12.01, 2.68, 41.74], [-0.82, 5.37, 41.74], [-13.87, 5.37, 39.91], [-2.69, 5.37, 39.91], [-12.01, 2.68, 38.09], [-0.82, 2.68, 38.09], [-12.01, 5.37, 38.09], [-2.69, 5.37, 36.26], [-13.87, 5.37, 36.26], [-0.82, 2.68, 34.43], [-12.01, 2.68, 34.43], [-0.82, 5.37, 34.43], [-13.87, 5.37, 32.61], [-2.69, 5.37, 32.61], [-12.04, 2.66, 30.8], [-0.77, 2.65, 30.8], [-11.99, 5.31, 30.78], [-2.46, 5.31, 29.18], [-13.69, 5.23, 28.74], [-0.55, 2.48, 26.97], [-11.93, 2.53, 27.24], [-0.93, -0.08, 27.23], [-2.9, 5.25, 25.82]], "largest_force_eV_per_A": 0.075}, "notes_on_the_results": {"warnings": ["Sr₃BiN's bare levels, and so the dipole, are those of its partly filled plane, and may be far from a real surface's. So may the line-up, where the crystals hardly bond.", "The comparison with measurements had no search of the whole zone, and took every spin–orbit shift from r²SCAN, so it doesn't test how the edges of Sr₃BiN are found here."]}, "run_times": ["structure search with the learned potential PET-MAD and D3 (204 atoms): 427 s on 16 vCPUs (AMD EPYC).", "r²SCAN+rVV10 potentials and edges of a bulk crystal in our DFT code, 2 runs (4 to 5 atoms): 4 to 5 s each on 16 vCPUs (AMD EPYC).", "HSE06 band edges of a bulk crystal in our DFT code, 2 runs (4 to 5 atoms): 6 to 8 s each on 16 vCPUs (AMD EPYC, Intel Xeon).", "r²SCAN+rVV10 relaxation of a slab in our DFT code, 3 runs (60 to 204 atoms): 84 to 2,230 s each on 16 vCPUs (AMD EPYC, Intel Xeon).", "r²SCAN+rVV10 single point of a slab in our DFT code, 3 runs (60 to 204 atoms): 67 to 233 s each on 16 vCPUs (Intel Xeon).", "HSE06 band edges of AlN, at listed points and over the zone, in our DFT code (4 atoms): 10 s on 16 vCPUs (AMD EPYC).", "HSE06 band edges of Sr₃BiN, at listed points and over the zone, in our DFT code (5 atoms): 8 s on 16 vCPUs (AMD EPYC).", "HSE06 band edges of Sr₃BiN over the zone, without and with spin–orbit coupling, each started from r²SCAN, in our DFT code (5 atoms): 65 s on 16 vCPUs (Intel Xeon)."]}